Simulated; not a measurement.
{"series": "Reactions of Cu(acac) in the gas: oxidative addition", "what_changes": "the other molecule", "about": "These values are gathered from the members' own records, and the series may have further members that aren't given here. A pair of members is compared in the methods that have both. The methods disagree on it if two put it in opposite orders, each by more than any stated margin, and it's otherwise too close to tell if one is within that margin. Signs are counted likewise. A percentage is null where the mean size is within the margin. Agreement between methods doesn't show that they're right.", "quantities": [{"quantity": "the reaction's enthalpy at 298 K, in kJ/mol", "methods_and_checks": ["Single points in def2-TZVPD in PySCF, on ωB97X-D3(BJ) structures (or in a few cases ωB97X-V's) that the learned potential OrbMol-v2 proposed, with harmonic thermal terms. Each is one reaction of free molecules in the gas, which was listed by rule, and the pair may react faster in another way. Against measurements on small molecules, ωB97M-V missed three of our five marks. Its reaction enthalpies are off by 7 kJ/mol on average (8%) in 27 cases with no transition metal, which passed, and by 20 (24%) in 14 with one, which missed. Its 16 rates of abstraction are off threefold on average, which passed. Its 12 other rates are off twentyfold, and their changes between like cases by 106%, which missed. The worst are its only two of transition metals: Ti(NMe2)4 with NH3 is ten million times too slow, for no known reason, and Fe(CO)4 with H2, which changes spin, 20,000 times too fast. Its 20 activation energies are off by 7 kJ/mol (42%), which missed. In that order CCSD(T), which lacks that Ti case, is off by 6%, 16%, elevenfold, eightfold and 21%. Four more cases have no calculated rate. Nearly all the rates are of silanes and germanes, and none is of Mo, W, Ru, Rh or Ir, nor of an exchange between centres, a silylation, an addition to an oxo or a transfer of O."], "members": [{"member": "Cu(acac) + CH3CH2I → Cu(C2H5)(acac)I (acac is acetylacetonate, C5H7O2)", "note": "Its own record has doubts.", "ωB97M-V": -47.3, "PW6B95-D3(BJ)": -62.9, "PBE0-D3(BJ)": -70.3, "r²SCAN-D4": -130.7}, {"member": "Cu(acac) + CH3OH → CuH(CH3O)(acac) (acac is acetylacetonate, C5H7O2)", "note": "Its own record has doubts.", "ωB97M-V": 111.7, "PW6B95-D3(BJ)": 105.4, "PBE0-D3(BJ)": 93.8, "r²SCAN-D4": 19.6}, {"member": "Cu(acac) + H2O → CuH(acac)(OH) (acac is acetylacetonate, C5H7O2)", "note": "Its own record has doubts.", "ωB97M-V": 107.0, "PW6B95-D3(BJ)": 101.9, "PBE0-D3(BJ)": 90.7, "r²SCAN-D4": 19.3}, {"member": "Cu(acac) + N2H4 → Cu(acac)(NH2)2 (acac is acetylacetonate, C5H7O2)", "note": "Its own record has doubts.", "ωB97M-V": -23.6, "PW6B95-D3(BJ)": -37.2, "PBE0-D3(BJ)": -45.0, "r²SCAN-D4": -133.8}, {"member": "Cu(acac) + Si2H6 → Cu(SiH3)2(acac) (acac is acetylacetonate, C5H7O2)", "note": "Its own record has doubts.", "ωB97M-V": -82.0, "PW6B95-D3(BJ)": -83.1, "PBE0-D3(BJ)": -89.8, "r²SCAN-D4": -127.8}], "agreement": {"margin": 4.0, "all methods": {"on_each_member's_sign": {"agree": 5, "disagree": 0}, "on_each_pair's_order": {"agree": 6, "disagree": 1, "too_close_to_tell": 3}}, "PW6B95-D3(BJ) against ωB97M-V": {"on_each_member's_sign": {"agree": 5, "disagree": 0}, "on_each_pair's_order": {"agree": 9, "disagree": 0, "too_close_to_tell": 1}, "mean_difference": -8.34, "mean_absolute_difference_as_percent_of_the_mean_size": 11.2, "mean_absolute_difference_in_changes_between_members_as_percent_of_their_mean_size": 6.9}, "PBE0-D3(BJ) against ωB97M-V": {"on_each_member's_sign": {"agree": 5, "disagree": 0}, "on_each_pair's_order": {"agree": 9, "disagree": 0, "too_close_to_tell": 1}, "mean_difference": -17.3, "mean_absolute_difference_as_percent_of_the_mean_size": 23.3, "mean_absolute_difference_in_changes_between_members_as_percent_of_their_mean_size": 6.6}, "r²SCAN-D4 against ωB97M-V": {"on_each_member's_sign": {"agree": 5, "disagree": 0}, "on_each_pair's_order": {"agree": 6, "disagree": 1, "too_close_to_tell": 3}, "mean_difference": -83.8, "mean_absolute_difference_as_percent_of_the_mean_size": 112.8, "mean_absolute_difference_in_changes_between_members_as_percent_of_their_mean_size": 25.4}}}, {"quantity": "the enthalpy of the fastest path's highest saddle over the free reactants at 298 K, in kJ/mol", "methods_and_checks": ["Single points in def2-TZVPD in PySCF, on ωB97X-D3(BJ) structures (or in a few cases ωB97X-V's) that the learned potential OrbMol-v2 proposed, with harmonic thermal terms. Each is one reaction of free molecules in the gas, which was listed by rule, and the pair may react faster in another way. Against measurements on small molecules, ωB97M-V missed three of our five marks. Its reaction enthalpies are off by 7 kJ/mol on average (8%) in 27 cases with no transition metal, which passed, and by 20 (24%) in 14 with one, which missed. Its 16 rates of abstraction are off threefold on average, which passed. Its 12 other rates are off twentyfold, and their changes between like cases by 106%, which missed. The worst are its only two of transition metals: Ti(NMe2)4 with NH3 is ten million times too slow, for no known reason, and Fe(CO)4 with H2, which changes spin, 20,000 times too fast. Its 20 activation energies are off by 7 kJ/mol (42%), which missed. In that order CCSD(T), which lacks that Ti case, is off by 6%, 16%, elevenfold, eightfold and 21%. Four more cases have no calculated rate. Nearly all the rates are of silanes and germanes, and none is of Mo, W, Ru, Rh or Ir, nor of an exchange between centres, a silylation, an addition to an oxo or a transfer of O."], "members": [{"member": "Cu(acac) + CH3CH2I → Cu(C2H5)(acac)I (acac is acetylacetonate, C5H7O2)", "note": "Its own record has doubts.", "ωB97M-V": -22.5, "PW6B95-D3(BJ)": -36.0, "PBE0-D3(BJ)": -40.3, "r²SCAN-D4": -81.7}, {"member": "Cu(acac) + CH3OH → CuH(CH3O)(acac) (acac is acetylacetonate, C5H7O2)", "note": "Its own record has doubts.", "ωB97M-V": 110.7, "PW6B95-D3(BJ)": 104.9, "PBE0-D3(BJ)": 93.2, "r²SCAN-D4": 21.4}, {"member": "Cu(acac) + H2O → CuH(acac)(OH) (acac is acetylacetonate, C5H7O2)", "note": "Its own record has doubts.", "ωB97M-V": 109.0, "PW6B95-D3(BJ)": 105.6, "PBE0-D3(BJ)": 94.8, "r²SCAN-D4": 30.5}, {"member": "Cu(acac) + N2H4 → Cu(acac)(NH2)2 (acac is acetylacetonate, C5H7O2)", "note": "Its own record has doubts.", "ωB97M-V": 49.4, "PW6B95-D3(BJ)": 37.3, "PBE0-D3(BJ)": 31.9, "r²SCAN-D4": -30.6}, {"member": "Cu(acac) + Si2H6 → Cu(SiH3)2(acac) (acac is acetylacetonate, C5H7O2)", "note": "Its own record has doubts.", "ωB97M-V": -74.5, "PW6B95-D3(BJ)": -81.3, "PBE0-D3(BJ)": -86.7, "r²SCAN-D4": -116.7}], "agreement": {"margin": 4.0, "all methods": {"on_each_member's_sign": {"agree": 4, "disagree": 1}, "on_each_pair's_order": {"agree": 9, "disagree": 0, "too_close_to_tell": 1}}, "PW6B95-D3(BJ) against ωB97M-V": {"on_each_member's_sign": {"agree": 5, "disagree": 0}, "on_each_pair's_order": {"agree": 9, "disagree": 0, "too_close_to_tell": 1}, "mean_difference": -8.32, "mean_absolute_difference_as_percent_of_the_mean_size": 11.4, "mean_absolute_difference_in_changes_between_members_as_percent_of_their_mean_size": 5.3}, "PBE0-D3(BJ) against ωB97M-V": {"on_each_member's_sign": {"agree": 5, "disagree": 0}, "on_each_pair's_order": {"agree": 9, "disagree": 0, "too_close_to_tell": 1}, "mean_difference": -15.8, "mean_absolute_difference_as_percent_of_the_mean_size": 21.6, "mean_absolute_difference_in_changes_between_members_as_percent_of_their_mean_size": 2.9}, "r²SCAN-D4 against ωB97M-V": {"on_each_member's_sign": {"agree": 4, "disagree": 1}, "on_each_pair's_order": {"agree": 9, "disagree": 0, "too_close_to_tell": 1}, "mean_difference": -69.8, "mean_absolute_difference_as_percent_of_the_mean_size": 95.4, "mean_absolute_difference_in_changes_between_members_as_percent_of_their_mean_size": 22.9}}}]}